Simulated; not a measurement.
{"formula": "FrCu3O2", "space_group": "P-3m1", "property": "band gap", "method": {"name": "HSE06, without phonons or spin–orbit coupling, but for the values that name the coupling", "program": "dft", "known_error": "In our tests on 80 compounds of Cu or Ag, HSE06 missed the measured gap by 0.35 eV on average, and was usually too narrow."}, "notes": ["HSE06's band edges were sought on its k-mesh, at points where the ground state's bands lie at or near their edges, and where its own levels pointed to a narrower gap. So a place that symmetry doesn't fix is usually taken from those bands, and is only rough.", "The change that spin–orbit coupling makes to the gap is from HSE06 made self-consistent with it.", "Coordinates of k are in the reciprocal axes of the conventional cell.", "The remaining notes are on the crystal's structure and ground state.", "Nearly all the compounds of Fr from which the hull is built are copies of like elements' compounds, so a missing competing phase is likelier than usual."], "values": {"band_gap_eV": 2.7, "gap_type": "indirect", "valence_top_at": "A", "conduction_bottom_at": "near k = (0, 0, 0.17)", "least_direct_gap_eV": 2.75, "least_direct_gap_at": "near k = (0, 0, 0.25)", "band_gap_with_spin_orbit_eV": 2.66, "least_direct_gap_with_spin_orbit_eV": 2.71}, "structure": {"cell": {"a": 5.133, "c": 5.705}, "sites": [["Fr", "1a", 0, 0, 0], ["Cu", "3f", 0.5, 0, 0.5], ["O", "2d", "1/3", "2/3", 0.3106]], "relaxed_in": "r²SCAN", "starting_structure": "a guess, made by putting other elements into another crystal's structure, with its cell estimated from like compounds, by learned potentials and a fit to DFT's volumes"}, "ground_state": {"method": "r²SCAN", "program": "dft", "energy_above_hull_meV_per_atom": 0, "band_gap_eV": 1.6, "band_gap_with_spin_orbit_eV": 1.58, "magnetic_order": "none"}, "run_times": {"this_property": ["HSE06 single point with band energies, 2 runs (6 atoms): 9 s (36 k-points, bands at 3 k-points) and 13 s (100 k-points, bands at 2 k-points) on 16 vCPUs (Intel Xeon).", "HSE06+SOC single point with band energies (6 atoms, 36 k-points, bands at 3 k-points): 3.8 min on 32 vCPUs (Intel Xeon).", "Together these used 2.1 vCPU-hours."]}}